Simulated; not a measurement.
{"series": "Single impacts of Ar at 50 eV on bare TiN(100), at 55° from the normal", "what_changes": "the aim, and with it the azimuth", "about": "These values are gathered from the members' own records, and the series may have further members that aren't given here. A pair of members is compared in the methods that have both. The methods disagree on it if two put it in opposite orders, each by more than any stated margin, and it's otherwise too close to tell if one is within that margin. Signs are counted likewise. A percentage is null where the mean size is within the margin. Agreement between methods doesn't show that they're right.", "quantities": [{"quantity": "the share of its energy that the projectile takes away, in %", "methods_and_checks": ["Each value is from one trajectory of a neutral atom into a slab at rest, by Born–Oppenheimer dynamics in VASP in the functional that is named. It hasn't been checked against measurements. The periodic cells are small, which can change what leaves and the damage. Such cells were tested against much larger ones with Ar, on a learned potential. Where either cell lost an atom off its top, both lost as many in about 70%. The counts of broken bonds differed by 28% of their mean. Bonds are judged by distance."], "members": [{"member": "point 1 of an evenly scattered sequence", "note": "In r²SCAN: The Ar is reflected, and keeps 25.20 eV (50.4% of its energy). Nothing else leaves within 347 fs. No bond is left broken or new.", "r²SCAN": 50.4}, {"member": "point 2 of an evenly scattered sequence", "note": "In r²SCAN: The Ar is reflected, and keeps 21.06 eV (42.1% of its energy). Nothing else leaves within 247 fs. No bond is left broken or new.", "r²SCAN": 42.1}]}, {"quantity": "the projectile's greatest depth beneath the host's highest atom, in Å", "methods_and_checks": ["Each value is from one trajectory of a neutral atom into a slab at rest, by Born–Oppenheimer dynamics in VASP in the functional that is named. It hasn't been checked against measurements."], "members": [{"member": "point 1 of an evenly scattered sequence", "r²SCAN": -1.03}, {"member": "point 2 of an evenly scattered sequence", "r²SCAN": -0.95}]}, {"quantity": "the greatest kinetic energy of any of the slab's atoms, in eV", "methods_and_checks": ["Each value is from one trajectory of a neutral atom into a slab at rest, by Born–Oppenheimer dynamics in VASP in the functional that is named. It hasn't been checked against measurements."], "members": [{"member": "point 1 of an evenly scattered sequence", "r²SCAN": 7.35}, {"member": "point 2 of an evenly scattered sequence", "r²SCAN": 9.73}]}, {"quantity": "the potential energy at the step with the greatest force on the projectile, in eV", "methods_and_checks": ["Single points in VASP on structures from one r²SCAN trajectory for each member, counted from the slab at rest and the projectile far away. All the methods share those structures, and what an impact leaves is partly chance, so their agreement doesn't make a jump between members a trend. No such energy has been checked against a measurement."], "members": [{"member": "point 1 of an evenly scattered sequence", "r²SCAN": 18.27, "r²SCAN+rVV10": 18.05, "PBEsol": 17.2, "RPBE": 18.94}, {"member": "point 2 of an evenly scattered sequence", "r²SCAN": 15.45, "r²SCAN+rVV10": 15.22, "PBEsol": 14.34, "RPBE": 16.06}], "agreement": {"margin": 0.2, "all methods": {"on_each_member's_sign": {"agree": 2, "disagree": 0}, "on_each_pair's_order": {"agree": 1, "disagree": 0}}, "r²SCAN+rVV10 against r²SCAN": {"on_each_member's_sign": {"agree": 2, "disagree": 0}, "on_each_pair's_order": {"agree": 1, "disagree": 0}, "mean_difference": -0.225, "mean_absolute_difference_as_percent_of_the_mean_size": 1.3, "mean_absolute_difference_in_changes_between_members_as_percent_of_their_mean_size": 0.4}, "PBEsol against r²SCAN": {"on_each_member's_sign": {"agree": 2, "disagree": 0}, "on_each_pair's_order": {"agree": 1, "disagree": 0}, "mean_difference": -1.09, "mean_absolute_difference_as_percent_of_the_mean_size": 6.5, "mean_absolute_difference_in_changes_between_members_as_percent_of_their_mean_size": 1.4}, "RPBE against r²SCAN": {"on_each_member's_sign": {"agree": 2, "disagree": 0}, "on_each_pair's_order": {"agree": 1, "disagree": 0}, "mean_difference": 0.64, "mean_absolute_difference_as_percent_of_the_mean_size": 3.8, "mean_absolute_difference_in_changes_between_members_as_percent_of_their_mean_size": 2.1}}}]}